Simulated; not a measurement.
{"title": "Diffusion of Ir through Pd₂Si, as an interstitial", "series": ["Guests in Pd₂Si, between the sites", "Ir in silicides, between the sites"], "method": "Plane-wave PAW DFT in our DFT code, in a neutral periodic cell of the ideal crystal, of fixed size, at 0 K, with no zero-point energy or spin–orbit coupling. The learned potential PET-OMat-S 1.0 proposed starting structures, and gives none of the values. r²SCAN relaxed them with quicker settings: a 2×2×2 k-mesh, a smearing of 0.2 eV, coarser grids, larger cores for a host's late metals, and plane waves that fade out around 390 eV. r²SCAN's energies are single points at those structures, on a 6×6×5 mesh (interpolated from a coarser one) with that cutoff at 570 eV and a search for lower electronic and magnetic states, and are extrapolated from a smearing of 0.1 eV to none. PBEsol, RPBE and optB86b-vdW gave single points on the coarse mesh, with spin only where r²SCAN has moments and with those structures stretched to each one's own lattice, and take r²SCAN's correction for the mesh.", "search": "The potential found 14 forms and tried 74 paths between them. r²SCAN then made 16 relaxations, screened the saddles that could matter by single points, and made 15 climbing-image elastic bands, from bent starts. No saddle's vibrations were calculated. The search lets the guest push out a host atom that stays near, but adds no other defect to the ideal crystal. This is diffusion through the perfect lattice, while in a real film grain boundaries are often much faster.", "definitions": "The migration barrier is the highest saddle of the lowest path found on which the guest can travel without end, over the defect's lowest form. The highest saddle over the guest's own element is the solution energy plus the barrier. The guest comes from face-centred cubic Ir. A relaxation volume is by how much the defect would swell the crystal at a fixed shape (which the bulk modulus also assumes), and directions are on the conventional cell's three axes.", "known_errors": "Interstitials' barriers in compounds haven't been checked against measurements. In tests, a final mesh 1.6 times as dense moved 9 barriers by 0.01 eV on average (0.4% of their size, and 0.03 eV at most), and 21 vacancies' formation energies by 0.03 eV on average (1.4% of their size, and 0.13 eV at most). Cells of twice the size moved 14 barriers by 0.09 eV on average (3.0% of their size, and 0.39 eV at most), and 12 vacancies' formation energies by 0.07 eV on average (2.3% of their size, and 0.29 eV at most). VASP in our DFT code's place moved 7 barriers by 0.01 eV on average (0.3% of their size, and 0.02 eV at most), and 4 vacancies' formation energies by 0.01 eV on average (0.3% of their size, and 0.02 eV at most). The search can miss a lower path or form. Of 53 routes that a test searched again, twice as hard and with other potentials, 4 ended with a saddle or a resting form over 0.1 eV lower, and 2 with one that much higher, by up to 23% of the barrier. ", "doubts": ["Some of these results are doubtful; see the notes after them."], "host": {"name": "Pd₂Si", "structure": "Fe₂P type", "space_group": "P-62m (189)", "r²SCAN lattice constants, Å": [6.468, 6.468, 3.505], "r²SCAN bulk modulus, GPa": 194, "supercell": "108 sites, at least 11.2 Å from their images", "formation energy, eV per atom": {"r²SCAN": -0.69, "PBEsol": -0.76, "RPBE": -0.66, "optB86b-vdW": -0.67}, "r²SCAN mean Bader charges, e": {"Pd": -0.38, "Si": 0.77}, "r²SCAN chemical potentials, in eV from the pure elements'": {"Pd-rich": {"Pd": 0.0, "Si": -2.08}, "Si-rich": {"Pd": -1.04, "Si": 0.0}}}, "values": {"migration barrier, eV": {"r²SCAN": 2.38, "PBEsol": 2.39, "RPBE": 2.12, "optB86b-vdW": 2.24}, "solution energy, eV": {"r²SCAN": 0.45, "PBEsol": 0.9, "RPBE": 0.45, "optB86b-vdW": 0.71}, "highest saddle over the guest's own element, eV": {"r²SCAN": 2.83, "PBEsol": 3.29, "RPBE": 2.57, "optB86b-vdW": 2.95}, "directions": "That barrier is for travel within the (0 0 1) plane or any equivalent.", "migration barrier in all three dimensions, eV": {"r²SCAN": 3.06, "PBEsol": 3.12, "RPBE": 2.77, "optB86b-vdW": 2.93}, "with the guest never resting on a host atom's site": {"lowest such form over the lowest of all, eV": {"r²SCAN": 0.31, "PBEsol": 0.25, "RPBE": 0.28, "optB86b-vdW": 0.26}, "migration barrier from that form, eV": {"r²SCAN": 2.96, "PBEsol": 2.88, "RPBE": 2.7, "optB86b-vdW": 2.78}}, "agreement": "r²SCAN, PBEsol, RPBE and optB86b-vdW put the migration barrier from 2.12 to 2.39 eV, a spread of 11% of r²SCAN's value."}, "rates": {"about": "Each is log₁₀ of a rate in s⁻¹, as ν exp(−E/kT) with that functional's energy. ν is 1.9 THz, the frequency in a sine-shaped well of the limiting hop's r²SCAN height, length and mass. That leaves out the entropy and the number of equivalent hops, which can add two or more decades, and an error of 0.1 eV is 0.75 decades at 400 °C.", "one interstitial's passages over the highest saddle": {"100 °C": {"r²SCAN": -19.8, "PBEsol": -19.9, "RPBE": -16.3, "optB86b-vdW": -18.0}, "400 °C": {"r²SCAN": -5.5, "PBEsol": -5.6, "RPBE": -3.5, "optB86b-vdW": -4.5}, "800 °C": {"r²SCAN": 1.1, "PBEsol": 1.1, "RPBE": 2.4, "optB86b-vdW": 1.8}}}, "the lowest form, in r²SCAN": {"form": "The guest is on a site of Pd, 0.11 Å from its centre. Empty or shared site: Pd (2.9 Å from the guest). An atom of Pd (2.7 Å from the guest) lies off the sites, 2.34 Å from an atom of Si. An atom of Pd (4.5 Å from the guest) lies off the sites, 2.4 Å from an atom of Si.", "guest's nearest atoms' distances, Å": {"Si": [2.32, 2.36, 2.39, 2.4], "Pd": [2.75, 2.82, 2.86, 2.86, 2.87, 2.92, 2.95, 2.98]}, "guest's Bader charge, e": -1.47, "guest's Bader volume, Å³": 19.1, "guest's moment, μB": 0.0, "relaxation volume, Å³": 18.3, "atoms around the guest (x y z from it, Å)": "Si -0.80 2.18 -0.01; Si -0.86 -1.46 1.64; Si -0.68 -1.38 -1.83; Si 2.37 0.40 0.06; Pd 1.81 -0.78 -1.92; Pd 1.72 -1.39 1.74; Pd -1.98 0.83 -1.89; Pd 1.23 1.89 1.76; Pd -2.19 0.67 1.72; Pd 1.01 1.98 -1.90; Pd -2.54 -1.49 -0.18; Pd 0.12 -2.98 -0.07; Pd 0.01 0.01 3.44"}, "the highest saddle, in r²SCAN": {"on a hop in which": "an atom of Pd moves 2.69 Å, the guest moves 2.61 Å, an atom of Pd moves 2.09 Å, an atom of Pd moves 2.03 Å and an atom of Pd moves 1.25 Å", "guest's nearest atoms' distances, Å": {"Si": [2.29, 2.3], "Pd": [2.63, 2.66, 2.7, 2.76, 2.8, 2.92]}, "guest's Bader charge, e": -0.95, "guest's Bader volume, Å³": 19.3, "guest's moment, μB": 0.0, "relaxation volume, Å³": 26.9, "atoms around the guest (x y z from it, Å)": "Si 0.14 2.13 -0.84; Si 0.12 -2.07 1.00; Pd -2.44 0.06 1.00; Pd 2.53 -0.20 -0.81; Pd -1.64 -1.95 -0.90; Pd 1.86 1.79 0.99; Pd -0.99 0.35 -2.59; Pd 1.19 -0.42 2.63; Si 0.18 -1.81 -2.50; Si 0.09 1.83 2.60; Pd -2.27 2.19 -0.83; Si -3.07 -0.05 -1.30"}, "path": {"about": "Energies here are r²SCAN's with the quicker settings, over form A, which is the lowest with the final ones. These hops can be repeated without end, and each round advances the guest by 3.23 Å along [1 1 0] on average.", "forms": {"A": {"energy, eV": 0.0, "form": "The guest is on a site of Pd, 0.11 Å from its centre. Empty or shared site: Pd (2.9 Å from the guest). An atom of Pd (2.7 Å from the guest) lies off the sites, 2.34 Å from an atom of Si. An atom of Pd (4.5 Å from the guest) lies off the sites, 2.4 Å from an atom of Si."}, "B": {"energy, eV": 0.0, "form": "The guest is on a site of Pd, 0.09 Å from its centre. Empty or shared sites: Pd (2.9 Å from the guest), Pd (2.9 Å from the guest). An atom of Pd (2.9 Å from the guest) lies off the sites, 2.36 Å from an atom of Si. An atom of Pd (2.9 Å from the guest) lies off the sites, 2.38 Å from an atom of Si. An atom of Pd (3.3 Å from the guest) lies off the sites, 2.35 Å from an atom of Si."}, "C": {"energy, eV": 0.31, "form": "The guest lies off the sites, 0.71 Å from the nearest. Empty or shared site: Pd (0.7 Å from the guest). An atom of Pd (2.6 Å from the guest) lies off the sites, 2.41 Å from an atom of Si."}}, "hops": [{"from": "B", "to": "B", "in which": "an atom of Pd moves 1.27 Å and an atom of Pd moves 1.27 Å", "top, eV": 0.17}, {"from": "B", "to": "A", "in which": "an atom of Pd moves 1.29 Å and an atom of Pd moves 1.26 Å", "top, eV": 0.12}, {"from": "A", "to": "C", "in which": "an atom of Pd moves 2.69 Å, the guest moves 2.61 Å, an atom of Pd moves 2.09 Å, an atom of Pd moves 2.03 Å and an atom of Pd moves 1.25 Å", "top, eV": 2.47}, {"from": "C", "to": "C", "in which": "the guest moves 2.32 Å, an atom of Pd moves 1.93 Å and an atom of Pd moves 1.65 Å", "top, eV": 0.96}, {"from": "C", "to": "A", "in which": "an atom of Pd moves 2.69 Å, the guest moves 2.61 Å, an atom of Pd moves 2.09 Å, an atom of Pd moves 2.03 Å and an atom of Pd moves 1.25 Å", "top, eV": 2.47}, {"from": "A", "to": "B", "in which": "an atom of Pd moves 1.29 Å and an atom of Pd moves 1.26 Å", "top, eV": 0.12}]}, "notes_on_the_results": {"doubts": ["With the highest saddle the whole cell distorts (its far half by 0.14 Å), so that energy may depend much on the cell's size."]}, "run_times": ["r²SCAN relaxation of the perfect supercell, in our DFT code (108 atoms): 83 s on 16 vCPUs (AMD EPYC).", "r²SCAN single points at the full cutoff, on the fine mesh with a search for lower electronic states, and on the coarse mesh, in our DFT code, 6 runs (108 to 109 atoms): 36 to 47 s each on one H100.", "single points in PBEsol, RPBE, optB86b-vdW, in our DFT code, 2 runs (108 to 109 atoms): 13 to 36 s each on one H100.", "relaxations of a reference crystal or molecule in each functional, in our DFT code, 8 runs (1 to 9 atoms): 6 to 138 s each on 8 vCPUs (AMD EPYC, Intel Xeon 6975P-C).", "a search for forms and paths with the learned potential PET-OMat-S 1.0, which only proposes structures, 2 runs (109 atoms): 1,260 to 1,420 s each on 8 vCPUs (AMD EPYC).", "a stretch of the search for the lowest path, which is many r²SCAN relaxations and elastic bands, in our DFT code (109 atoms): 383 s on one H100."]}